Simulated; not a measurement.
{"formula": "Y6AuBr10", "space_group": "P-1", "property": "Bader charges", "method": {"name": "r²SCAN+rVV10, with Bader's analysis of the density", "program": "our DFT code", "known_error": "In our tests on over 100 crystals, our DFT code's and VASP's mean charges of an element differed by 0.01 e in the median, and by about 0.3 e at most, in perchlorates, where our DFT code's match a calculation with all the electrons."}, "notes": ["Sites are numbered by element in the order of the structure's list, and are given only where an element's atoms differ by 0.05 e or more.", "A Bader charge is not an oxidation state: in a salt it's usually smaller, and in an alloy it also counts how the atoms share the space.", "Our own script averages the atoms' charges, and gives any maximum of the density on a bond between two like atoms of a non-metal or metalloid to those atoms.", "Electrons between the atoms, as in an electride, count as an atom's unless the density has a maximum there.", "The values leave out spin–orbit coupling."], "structure": {"cell": {"a": 7.103, "b": 9.06, "c": 9.068, "alpha": 108.52, "beta": 97.13, "gamma": 105.73}, "sites": [["Y", "2i", 0.0242, 0.6859, 0.8995], ["Y", "2i", 0.1263, 0.0412, 0.7368], ["Y", "2i", 0.3889, 0.1449, 0.1849], ["Au", "1a", 0, 0, 0], ["Br", "2i", 0.0916, 0.3686, 0.8194], ["Br", "2i", 0.1895, 0.7238, 0.6292], ["Br", "2i", 0.275, 0.0872, 0.4626], ["Br", "2i", 0.3762, 0.4679, 0.2771], ["Br", "2i", 0.4477, 0.8149, 0.0911]], "relaxed_in": "r²SCAN+rVV10", "starting_structure": "a guess, made by putting other elements into another crystal's structure, and relaxing or resizing it with learned potentials"}, "values": {"mean_charges_e": {"Y": 1.82, "Au": -3.05, "Br": -0.79}, "charges_of_unlike_sites_e": {"Br1": -0.79, "Br2": -0.78, "Br3": -0.8, "Br4": -0.74, "Br5": -0.84}, "mean_basin_volumes_Å3": {"Y": 16.2, "Au": 39.3, "Br": 37.9}}, "ground_state": {"method": "r²SCAN+rVV10", "program": "our DFT code", "energy_above_hull_meV_per_atom": 28, "magnetic_order": "none"}, "notes_on_the_results": {"notes": ["The remaining notes are on the crystal's structure and ground state.", "The ground state's Fermi level lies about 0.4 eV above a gap of about 0.4 eV, with 1 electron between them for every 17 atoms."]}, "run_times": {"this_property": ["Our DFT code, r²SCAN+rVV10 single point with Bader charges (17 atoms, 200 k-points): 73 s on 16 vCPUs (Intel Xeon)."]}}